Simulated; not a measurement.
{"property": "how strain changes a point defect's energies", "host": "4H-SiC", "formula": "SiC", "defect": "Cl on a site of C paired with P on a site of C", "symbol": "Cl_C–P_C", "method": "Plane-wave PAW DFT, in a supercell of 400 sites with one k-point at Γ, Gaussian smearing of 0.01 eV and no symmetry, at 0 K and without vibrations, dispersion or spin–orbit coupling. Each charge starts from its own lowest site, structure and spin, which a search of many sites, rebonded shapes and random moves had found in r²SCAN and HSE06, without strain and with an older build. HSE06 relaxed the atoms to 0.005 eV/Å without strain, and to 0.01 at each strain of the series. DD-r²SCAN and r²SCAN each moved the atoms again, without strain. Each method has its own lattice and elastic constants, and its cutoff's middle is 390 eV in HSE06, 450 eV in DD-r²SCAN and 450 eV in r²SCAN. DD-r²SCAN is a dielectric-dependent global hybrid on r²SCAN, whose 15.1% of exact exchange is the inverse of r²SCAN's optical permittivity. G₀W₀ gives only the slope of the host's gap, on r²SCAN's orbitals and lattice and among 6×6×2 k-points. Each relaxed cell was searched for lower electronic states, with an open shell's net spin held. A strained one starts from the unstrained structure and magnetic order, so another form may come lower under strain. Dipoles come from the stress less the perfect supercell's, averaged over the defect's own symmetry. Charged formation energies have Kumagai and Oba's correction, with r²SCAN's static permittivity and its slope in the strain. Their dipoles take the band edge's own slope, in place of the program's estimated offset.", "known_error": "Against measurements, and as a share of their mean size, HSE06 missed the volumes of 12 dopants in Si, Ge, GaAs and diamond by 20% on average, the pressure shifts of 16 levels in Si, Ge, GaAs and InP by 19%, and the traceless dipoles of 6 defects in Si and diamond by 26%, with every clear sign right. Most of those levels' shifts are largely the band's own. No other host was checked, and so no oxide or nitride.", "definitions": "Strain and stress are positive in tension. The conventional cell's a lies along x and its b in the plane of x and y, and tensors are listed as xx, yy, zz, yz, xz and xy. The elastic dipole is minus the formation energy's slope in the strain, with the atoms' chemical potentials fixed. The relaxation volume is that energy's slope in the pressure, where 1 Å³ is 6.24 meV/GPa. It's the crystal's change of volume at a fixed number of sites. An atom's listed neighbours are only its nearest, and may leave out bonds that are over about a tenth longer. A charged defect's values depend on where its electrons go, and have the Fermi level tied to the valence band's top unless they name the conduction band. Where a strain splits either edge, dipoles and slopes take its mean, while the series takes the highest valence state and the lowest conduction one. Under biaxial strain the crystal is a film on the named plane with a free face, and under uniaxial stress a bar along the named direction with free sides, both by linear elasticity. Slopes are for the printed orientation under each equivalent plane or direction. The series takes at each sign the one that lowers the energy most, as if the defect could turn. Each charge is oriented and turned by itself, so the difference of two charges' printed slopes needn't be a level's. The values hold only for the printed form and its copies under the host's symmetry. Any form on an unlike site or along an unlike bond (basal instead of along c, or the reverse) wasn't strained, though it can lie close in energy and have slopes of the other sign.", "notes": ["At the charge +1: In the search this pair lay above its separated parts at every Fermi level, so it isn't bound, and would last only while they can't move.", "By the search it can also take the charge +2, +3 and +4, at which it wasn't strained."], "host_crystal": {"space_group": "P6_3mc", "a_b_c_Å": {"HSE06": [3.073, 3.073, 10.056], "DD-r²SCAN": [3.069, 3.069, 10.048], "r²SCAN": [3.078, 3.078, 10.077]}, "volume_per_atom_Å3": {"HSE06": 10.28, "DD-r²SCAN": 10.25, "r²SCAN": 10.33}, "bulk_modulus_GPa": {"HSE06": 233, "DD-r²SCAN": 235, "r²SCAN": 227}, "elastic_constants_in_HSE06_GPa": {"C11": 528, "C12": 115, "C13": 58, "C33": 577, "C44": 171, "C66": 207}, "band_gap_eV": {"HSE06": 3.15, "DD-r²SCAN": 3.51, "r²SCAN": 2.61}, "gap_under_pressure_meV_per_GPa": {"HSE06": 2.4, "DD-r²SCAN": 3.0, "r²SCAN": 2.2, "G₀W₀": 4.4}, "dipole_to_add_per_unit_charge_for_the_conduction_band_in_HSE06_eV": [-2.6, -2.6, 6.7, 0.0, 0.0, 0.0]}, "states": [{"charge": 1, "net_spin_μB": 1, "structure_in_HSE06": {"point_group_within_0.04_Å": "1", "in_words": "One Cl has 2 Si at 2.20 to 2.21 Å and 1 Si at 2.52 Å, and lies on a site of C, which in the perfect crystal has 4 neighbours at a mean 1.88 Å. One P has 4 Si at 2.10 to 2.15 Å, and lies on a site of C, which in the perfect crystal has 4 neighbours at a mean 1.88 Å. The host's other largest moves are Si by 0.81 Å, Si by 0.62 Å, Si by 0.34 Å and Si by 0.33 Å. The largest moments, in μB, are 0.25 on Si.", "nearest_atoms_Å": ["P -0.80 1.31 -0.02", "Cl 0.80 -1.31 0.02", "Si 1.01 1.15 1.03", "Si -2.51 0.34 0.75", "Si -0.75 1.37 -2.17", "Si -0.71 3.32 0.74", "Si 2.59 -2.34 0.76", "Si -1.01 -2.35 0.76", "Si 0.79 -1.30 -2.50"]}, "Bader_charges_and_volumes_in_HSE06": "Cl -0.89 e and 18.7 Å³; P -2.19 e and 21.3 Å³; the perfect host's C -2.87 e and 16.3 Å³; the perfect host's Si +2.87 e and 4.3 Å³", "elastic_dipole_eV": {"HSE06": [35.9, 37.6, 34.9, 0.9, 0.6, 3.1], "DD-r²SCAN": [36.3, 38.1, 35.7, 1.0, 0.7, 3.2], "r²SCAN": [36.0, 37.5, 34.4, 0.8, 0.7, 3.0]}, "relaxation_volume_Å3": {"HSE06": 24.9, "DD-r²SCAN": 25.0, "r²SCAN": 25.4}, "relaxation_volume_with_the_Fermi_level_at_the_conduction_band_Å3": {"HSE06": 25.3, "DD-r²SCAN": 25.5, "r²SCAN": 25.8}, "slopes_of_the_formation_energy": {"meV_per_%_of_biaxial_strain": {"(0 0 1)": {"HSE06": -665, "DD-r²SCAN": -679, "r²SCAN": -674}}, "meV_per_%_of_strain_under_uniaxial_stress": {"[1 0 0]": {"HSE06": -253, "DD-r²SCAN": -260, "r²SCAN": -260}, "[1 1 0]": {"HSE06": -301, "DD-r²SCAN": -309, "r²SCAN": -305}, "[0 1 0]": {"HSE06": -236, "DD-r²SCAN": -243, "r²SCAN": -243}}}}, {"charge": 0, "net_spin_μB": 0, "structure_in_HSE06": {"point_group_within_0.1_Å": "m", "in_words": "One P has 4 Si at 2.10 to 2.15 Å, and lies on a site of C, which in the perfect crystal has 4 neighbours at a mean 1.88 Å. One Cl has 2 Si at 2.18 Å, and lies on a site of C, which in the perfect crystal has 4 neighbours at a mean 1.88 Å. The host's other largest moves are Si by 0.81 Å, Si by 0.75 Å, Si by 0.31 Å and Si by 0.31 Å.", "nearest_atoms_Å": ["P -0.80 -0.46 -1.25", "Cl 0.80 0.46 1.25", "Si 1.01 0.58 -1.43", "Si -0.74 -2.47 -0.57", "Si -2.51 0.59 -0.57", "Si -0.71 -0.41 -3.40", "Si 2.59 -0.56 1.96", "Si 0.81 2.52 1.96", "Si -1.34 -0.78 2.11"]}, "Bader_charges_and_volumes_in_HSE06": "P -2.21 e and 21.3 Å³; Cl -0.88 e and 18.7 Å³", "elastic_dipole_eV": {"HSE06": [39.7, 36.1, 36.8, -1.8, -3.1, 3.1], "DD-r²SCAN": [40.2, 36.4, 37.8, -1.9, -3.3, 3.2], "r²SCAN": [39.4, 35.8, 36.3, -1.8, -3.1, 3.1]}, "relaxation_volume_Å3": {"HSE06": 25.8, "DD-r²SCAN": 26.0, "r²SCAN": 26.3}, "slopes_of_the_formation_energy": {"meV_per_%_of_biaxial_strain": {"(0 0 1)": {"HSE06": -685, "DD-r²SCAN": -697, "r²SCAN": -689}}, "meV_per_%_of_strain_under_uniaxial_stress": {"[1 0 0], [1 1 0]": {"HSE06": -292, "DD-r²SCAN": -300, "r²SCAN": -297}, "[0 1 0]": {"HSE06": -228, "DD-r²SCAN": -233, "r²SCAN": -232}}}}, {"charge": -1, "net_spin_μB": 1, "structure_in_HSE06": {"point_group_within_0.04_Å": "1", "in_words": "One P has 4 Si at 2.10 to 2.15 Å, and lies on a site of C, which in the perfect crystal has 4 neighbours at a mean 1.88 Å. One Cl has 1 Si at 2.12 Å and 1 Si at 2.39 Å, and lies on a site of C, which in the perfect crystal has 4 neighbours at a mean 1.88 Å. The host's other largest moves are Si by 0.78 Å, Si by 0.73 Å and Si by 0.54 Å. The largest moments, in μB, are 0.22 on Si.", "nearest_atoms_Å": ["P -0.81 -0.47 -1.25", "Cl 0.81 0.47 1.25", "Si 1.00 0.58 -1.41", "Si 2.54 -0.55 1.94", "Si -0.75 -2.48 -0.57", "Si -2.52 0.59 -0.57", "Si -0.71 -0.41 -3.40", "Si 0.79 2.73 2.03", "Si -1.34 -0.78 2.10"]}, "Bader_charges_and_volumes_in_HSE06": "P -2.21 e and 21.3 Å³; Cl -0.86 e and 19.0 Å³", "elastic_dipole_eV": {"HSE06": [39.3, 36.9, 41.0, -1.8, -3.1, 2.1], "DD-r²SCAN": [39.7, 37.3, 42.1, -1.8, -3.2, 2.4], "r²SCAN": [38.9, 36.3, 40.3, -1.7, -3.0, 2.1]}, "relaxation_volume_Å3": {"HSE06": 26.9, "DD-r²SCAN": 27.1, "r²SCAN": 27.2}, "relaxation_volume_with_the_Fermi_level_at_the_conduction_band_Å3": {"HSE06": 26.5, "DD-r²SCAN": 26.6, "r²SCAN": 26.9}, "slopes_of_the_formation_energy": {"meV_per_%_of_biaxial_strain": {"(0 0 1)": {"HSE06": -681, "DD-r²SCAN": -693, "r²SCAN": -681}}, "meV_per_%_of_strain_under_uniaxial_stress": {"[1 0 0], [1 1 0]": {"HSE06": -284, "DD-r²SCAN": -293, "r²SCAN": -287}, "[0 1 0]": {"HSE06": -240, "DD-r²SCAN": -244, "r²SCAN": -243}}}}], "levels": [{"transition": "(+1/0)", "notes": ["These charges' lowest forms are different centres, on unlike sites, along unlike axes or with their parts exchanged. So this level and its shifts hold only if the defect can move from one to the other."], "above_the_valence_band_eV": {"HSE06": 2.45, "DD-r²SCAN": 2.64, "r²SCAN": 2.04}, "growth_of_its_distance_from_the_valence_band_meV_per_GPa": {"HSE06": 6, "DD-r²SCAN": 6, "r²SCAN": 5}, "growth_of_its_distance_from_the_conduction_band_meV_per_GPa": {"HSE06": -4, "DD-r²SCAN": -3, "r²SCAN": -3}}, {"transition": "(0/-1)", "above_the_valence_band_eV": {"HSE06": 3.05, "DD-r²SCAN": 3.14, "r²SCAN": 2.54}, "growth_of_its_distance_from_the_valence_band_meV_per_GPa": {"HSE06": 7, "DD-r²SCAN": 7, "r²SCAN": 6}, "growth_of_its_distance_from_the_conduction_band_meV_per_GPa": {"HSE06": -4, "DD-r²SCAN": -4, "r²SCAN": -4}}], "agreement_of_the_methods": "Each of the defect's volumes and slopes has 3 methods. Of the 18 that aren't close to zero, they agree on every sign, and their range is a median 2% of the largest size. They agree on the order of the charges' volumes.", "series_in_HSE06": {"hydrostatic_pressure": {"volume_change_%": [-1.5, 0.0, 1.5], "pressure_GPa": [3.6, 0.0, -3.38], "band_gap_eV": [3.154, 3.146, 3.137], "charge_+1": {"change_in_formation_energy_meV": [547, 0, -537], "the_same_at_the_conduction_band_meV": [555, 0, -546], "mean_distance_from_Cl_to_its_2_nearest_Si_Å": [2.192, 2.201, 2.209], "mean_distance_from_P_to_its_4_nearest_Si_Å": [2.12, 2.129, 2.138]}, "charge_0": {"change_in_formation_energy_meV": [568, 0, -558], "mean_distance_from_P_to_its_4_nearest_Si_Å": [2.117, 2.126, 2.135], "mean_distance_from_Cl_to_its_2_nearest_Si_Å": [2.17, 2.178, 2.187]}, "charge_-1": {"change_in_formation_energy_meV": [591, 0, -581], "mean_distance_from_P_to_its_4_nearest_Si_Å": [2.116, 2.125, 2.134], "mean_distance_from_Cl_to_its_1_nearest_Si_Å": [2.119, 2.124, 2.127]}, "(+1/0)_between_different_centres_above_the_valence_band_eV": [2.47, 2.449, 2.428], "(0/-1)_above_the_valence_band_eV": [3.071, 3.048, 3.024]}, "biaxial_strain_on_(0 0 1)": {"strain_%": [-2.0, -1.0, 0.0, 1.0, 2.0], "stress_GPa": [-13.71, -6.58, 0.0, 6.06, 11.62], "volume_change_per_unit_strain": 1.8, "band_gap_eV": [2.986, 3.073, 3.146, 3.145, 3.042], "rise_of_the_valence_top_beyond_its_mean_slope_meV": [14, 3, 0, 62, 158], "charge_+1": {"change_in_formation_energy_meV": [1318, 663, 0, -609, -1192], "the_same_at_the_conduction_band_meV": [1158, 590, 0, -610, -1296], "mean_distance_from_Cl_to_its_2_nearest_Si_Å": [2.168, 2.185, 2.201, 2.219, 2.237], "mean_distance_from_P_to_its_4_nearest_Si_Å": [2.109, 2.119, 2.129, 2.139, 2.15]}, "charge_0": {"change_in_formation_energy_meV": [1342, 678, 0, -690, -1390], "mean_distance_from_P_to_its_4_nearest_Si_Å": [2.102, 2.114, 2.126, 2.138, 2.151], "mean_distance_from_Cl_to_its_2_nearest_Si_Å": [2.152, 2.165, 2.178, 2.192, 2.206]}, "charge_-1": {"change_in_formation_energy_meV": [1302, 667, 0, -753, -1556], "mean_distance_from_P_to_its_4_nearest_Si_Å": [2.101, 2.113, 2.125, 2.137, 2.15], "mean_distance_from_Cl_to_its_1_nearest_Si_Å": [2.11, 2.116, 2.124, 2.13, 2.136]}, "(+1/0)_between_different_centres_above_the_valence_band_eV": [2.473, 2.464, 2.449, 2.368, 2.252], "(0/-1)_above_the_valence_band_eV": [3.009, 3.037, 3.048, 2.985, 2.881], "notes": ["At -2%, (0/-1) lies in the conduction band, so the charge -1 isn't stable in the gap there, though the supercell holds it."]}, "uniaxial_stress_along_[1 0 0]_unless_another_is_named": {"strain_%": [-1.0, 0.0, 1.0], "stress_GPa": [-5.12, 0.0, 4.87], "volume_change_per_unit_strain": 0.71, "band_gap_eV": [3.04, 3.146, 3.068], "rise_of_the_valence_top_beyond_its_mean_slope_meV": [55, 0, 50], "charge_+1": {"direction": ["[0 1 0]", null, "[1 1 0]"], "change_in_formation_energy_meV": [281, 0, -261], "the_same_at_the_conduction_band_meV": [175, 0, -339], "mean_distance_from_Cl_to_its_2_nearest_Si_Å": [2.196, 2.201, 2.205], "mean_distance_from_P_to_its_4_nearest_Si_Å": [2.128, 2.129, 2.135]}, "charge_0": {"direction": ["[0 1 0]", null, "[1 0 0]"], "change_in_formation_energy_meV": [221, 0, -304], "mean_distance_from_P_to_its_4_nearest_Si_Å": [2.122, 2.126, 2.131], "mean_distance_from_Cl_to_its_2_nearest_Si_Å": [2.168, 2.178, 2.181]}, "charge_-1": {"direction": ["[0 1 0]", null, "[1 0 0]"], "change_in_formation_energy_meV": [176, 0, -347], "mean_distance_from_P_to_its_4_nearest_Si_Å": [2.121, 2.125, 2.13], "mean_distance_from_Cl_to_its_1_nearest_Si_Å": [2.118, 2.124, 2.129]}, "(+1/0)_between_different_centres_above_the_valence_band_eV": [2.389, 2.449, 2.407], "(0/-1)_above_the_valence_band_eV": [3.002, 3.048, 3.004]}}, "run_times": ["HSE06 relaxation and search for lower states of the perfect supercell, in the DFT code (400 atoms): 36 s on one H200.", "HSE06 relaxation and search for lower states, in the DFT code, 3 runs (400 atoms): 37 to 50 s each on one H100.", "HSE06 relaxations and searches for lower states under strain of the perfect supercell, in the DFT code, 4 runs (400 atoms): 63 to 113 s each on one H200.", "HSE06 relaxations and searches for lower states under strain of the perfect supercell, in the DFT code (400 atoms): 61 s on one H100.", "HSE06 relaxations and searches for lower states under strain, in the DFT code, 3 runs (400 atoms): 206 to 233 s each on one H100.", "DD-r²SCAN relaxation and search for lower states of the perfect supercell, in the DFT code (400 atoms): 45 s on one H100.", "DD-r²SCAN relaxation and search for lower states, in the DFT code, 3 runs (400 atoms): 44 to 49 s each on one H100.", "r²SCAN relaxation and search for lower states of the perfect supercell, in the DFT code (400 atoms): 122 s on 16 vCPUs (AMD EPYC).", "r²SCAN relaxation and search for lower states, in the DFT code, 3 runs (400 atoms): 196 to 493 s each on 16 vCPUs (AMD EPYC, Intel Xeon)."]}